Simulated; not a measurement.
{"film": "amorphous In–Ga–Zn oxide (In:Ga:Zn = 1:1:4)", "defect": "an added O₂ molecule", "method": "Plane-wave PAW DFT in our DFT code, at the one k-point (¼, ¼, ¼) and at the film's own fixed lattice. r²SCAN found the structures, with the middle of a smooth cutoff at 330 eV in the searches and then at 540 eV. HSE06, DD-PBE0 and HISS are single points at those structures, at 510 eV. DD-PBE0 has 1/ε∞ = 0.272 of exact exchange, by the film's calculated ε∞, and HISS is a double range-separated hybrid. An even number of electrons was relaxed without spin, and then tested for a lower magnetic state in r²SCAN, but not in the hybrids. \"HSE06, relaxed\" is no single point, but has each structure converged again in HSE06. At each charge DFT relaxed starting structures about the site. Where a first round of those gave a form of the wanted sort, with an even number of electrons, a learned potential proposed more. The lowest form of that sort was taken, which needn't be the lowest in the cell. Where hops were searched, it then settled, step by step, into any lower minimum that it reaches with its charge kept, either over less than 0.2 eV or, if that minimum is no hop away, by a way no higher than its lowest hop. The film wasn't annealed about it. The two added O stay bonded: as a molecule at 0, a superoxide at −1 and a peroxide at −2. Unlike other even forms, the molecule was relaxed with spin, as a triplet, and has to keep at least 1.4 of its spin of 2 on its own atoms. Two separate added O may lie lower, and so may the charge −4, as two oxide ions. The first starts lay within about 3.5 Å of the chosen O, and were followed wherever they relaxed to. No dispersion correction was added, which would lower a molecule's energy in the film. Its turning and rattling are treated as harmonic vibrations, which is crude in a wide void. A hop moves the defect by over 1.5 Å, or changes which anions are bonded to each other. It keeps its charge all the way, and in r²SCAN has a barrier back of at least 0.15 eV. Ways on which the charge leaves for a band weren't aimed at, and don't count. A hop may only cross the void that it's in, and leaving that can take several times as much, so the lowest doesn't show how mobile it is. It starts beside its cell's widest void, so the barriers to leaving that are probably higher than those between narrower places. Only the triplet's moves to other voids were aimed at, and at most sites only to those in which the molecule has at least 1.6 of its spin. That shuts out narrow voids, and any where it shares its spin with the film's O. A way counts if it keeps 1.4 at every minimum, though it may have less at a saddle. Splitting, or bonding to the film's O as a singlet, may be easier. A hop's barrier is r²SCAN's highest saddle over the start, with no zero-point energy or correction for images. Where it has several, those within 0.1 eV of that one were tested too, and some lower ones, as where its prefactor is large. Its rate adds the waiting time over any of them that lengthens the wait by a quarter or more in some method. An untested one may still be the slowest. A rate is along that one way, and counts no time in any minimum but the start. A hop's end may fall further. A single hop may be undone, so these aren't the activation energies of diffusion. Rates are from harmonic transition-state theory with quantum modes and no thermal expansion, times Skodje and Truhlar's tunnelling factor for a parabolic barrier. A prefactor is one saddle's rate divided by exp(−barrier/kT), so it includes the zero-point energy, which the barrier leaves out. Every method's rate has r²SCAN's prefactor, in which any other mode within 15 cm⁻¹ of zero counts as 15. A hop is a site's lowest of its sort in r²SCAN, even where the defect would sooner ionise. A site has no value where none of that sort was converged, and may have none where its search suggests a lower one, so those that have one needn't be typical. Nor has it one in a method in which the hop is shallow, with a filled level at its start or a counted saddle over the conduction edge or within 0.3 eV of it. Of a site's hops that end with the same sort of bonds among anions, only the lowest counts, and none does where a lower way was left unjoined. Two sites that lead to one form and hop count once. Each quantity is over the sites that have it in all the methods shown, if there are at least four, and a method that lacks over a fifth of its sites isn't shown. Any groups are by the metals about the defect's anion at the start.", "film's_making": "The film is modelled by 6 cubic, periodic and stoichiometric cells of 156 atoms, with no surface and no hydrogen of their own. A learned potential cooled each from a melt, at 10 K/ps from 1,900 to 700 K, at no pressure. 2 more of this film's cells were dropped for beginning to crystallise. r²SCAN relaxed the cells to zero pressure, though a cube keeps a shear stress of about 1 GPa, and aged them: it put a vacancy (neutral, and +2) or a proton at each O, or a hydride beside each metal atom, relaxed, undid that and relaxed again, and kept any form that was over 0.04 eV lower with no O–O or metal–metal bond. A wider search can still find lower ones. A sputtered or ALD film isn't made so, and its structure may differ.", "known_errors": {"hops": "At 14 sites of seven such defects in two compositions, r²SCAN's search was repeated with about twice the starts and paths. Two, of F and Cl in an O's place, found lower starts and hadn't ended. Of the others' 14 lowest barriers, eight stayed within 0.05 eV, and six fell, by 3 to 23%, so a lower hop is often missed. Converged again in cells four times as large, in r²SCAN at the lower cutoff, 13 barriers moved by 0.06 eV (root mean square; 4% of their mean), and one of them by about 20%. Another, which moves 26 atoms, didn't converge there. At the same structures, 94 r²SCAN barriers, none of them O₂'s, differed in VASP by 0.05 eV (root mean square; 4% of their mean), and the oxide ion's by 9%. Against the RPA at the same structures, 131 barriers of F, Cl, N₂ and the oxide ion differed by 8% in r²SCAN, 4% in HSE06, 5% in DD-PBE0 and 14% in HISS (root mean squares, over their mean of 1.3 eV). These defects' prefactors weren't tested, and nor was the harmonic approximation."}, "lab_check": {"hops": "We know of no measured barrier or rate that is surely this defect's, so these values are unchecked."}, "density_g/cm³": 5.7, "sites": "6 in 6 cells, each an O that was chosen beside its cell's widest void", "of_which_are_in_a_lower_form_of_their_cell,_to_which_the_defect_led,_and_needn't_be_typical": 2, "sites_at_which_a_hop_was_found,_by_charge": {"0": 3}}